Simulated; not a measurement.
{"formula": "YPt3Ga4", "space_group": "P4/mmm", "property": "plasma frequency and Fermi velocity", "method": {"name": "r²SCAN", "program": "The DFT code and BoltzTraP2 26.3.1", "known_error": "In our tests on 28 metals, its plasma frequencies missed the measured ones by 13% in the median and were mostly too high, most of all in the magnets Fe and FeSn, at 1.7 and 2.6 times the measured."}, "notes": ["BoltzTraP2 interpolated the bands from 355 irreducible k-points. The sums over the Fermi surface are at 300 K, without spin–orbit coupling. The plasma frequency is Drude's, unscreened. All electrons are taken to have one mean free path λ, which isn't calculated. Correlations that make electrons heavier are left out."], "values": {"plasma_frequency_eV": 5.99, "rms_fermi_velocity_1e5_m_per_s": 7.39, "resistivity_times_mean_free_path_1e-16_ohm_m2": 10.9, "lowest_plasma_frequency_eV": 5.07, "highest_plasma_frequency_eV": 6.41, "resistivity_times_mean_free_path_along_best_axis_1e-16_ohm_m2": 9.59, "resistivity_times_mean_free_path_along_worst_axis_1e-16_ohm_m2": 15.2}, "structure": {"cell": {"a": 4.066, "c": 8.796}, "sites": [["Y", "1a", 0, 0, 0], ["Pt", "1b", 0, 0, 0.5], ["Pt", "2h", 0.5, 0.5, 0.1509], ["Ga", "4i", 0, 0.5, 0.3233]], "relaxed_in": "r²SCAN", "starting_structure": "a guess, made by putting other elements into a known structure and scaling its cell"}, "ground_state": {"method": "r²SCAN", "program": "dft", "energy_above_hull_meV_per_atom": 42, "magnetic_order": "none"}, "notes_on_the_results": {"notes": ["The plasma frequency is 6.41 eV in the ab plane and 5.07 along c, with a root mean square of 5.99. On their own k-mesh, these sums have 0.46 states per eV and atom at the Fermi level.", "The resistivity times λ is 9.59 × 10⁻¹⁶ Ω m² in the ab plane and 15.2 along c, with a harmonic mean of 10.9."]}, "run_times": {"this_property": ["r²SCAN single point with band energies, 2 runs (8 atoms, 294 k-points): 12 s (bands at 60 k-points) and 16 s (bands at 147 k-points) on 4 vCPUs (AMD EPYC).", "r²SCAN single point with band energies, 3 runs (8 atoms, 294 k-points): from 10 s to 11 s (both of those: bands at 320 k-points) on 16 vCPUs (AMD EPYC), summing to 32 s.", "BoltzTraP2, band interpolation and Boltzmann transport, 3 runs (8 atoms, 7 bands): from 10 s (147 irreducible k-points) to 12 s (355 irreducible k-points) on 4 vCPUs (AMD EPYC), summing to 34 s.", "Together these used 13 vCPU-minutes."]}}